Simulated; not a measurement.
{"formula": "La2B5", "space_group": "P2_1/c", "property": "Bader charges", "method": {"name": "r²SCAN, with Bader's analysis of the density", "program": "our DFT code", "known_error": "In our tests on over 100 crystals, our DFT code's and VASP's mean charges of an element differed by 0.01 e in the median, and by about 0.3 e at most, in perchlorates, where our DFT code's match a calculation with all the electrons."}, "notes": ["Sites are numbered by element in the order of the structure's list, and are given only where an element's atoms differ by 0.05 e or more.", "A Bader charge is not an oxidation state: in a salt it's usually smaller, and in an alloy it also counts how the atoms share the space.", "Our own script averages the atoms' charges, and gives any maximum of the density on a bond between two like atoms of a non-metal or metalloid to those atoms."], "caution": "Some of these results are doubtful; see the notes after them.", "values": {"mean_charges_e": null}, "structure": {"cell": {"a": 7.366, "b": 7.413, "c": 7.443, "beta": 99.18}, "sites": [["La", "4e", 0.2357, 0.1868, 0.1409], ["La", "4e", 0.2357, 0.6811, 0.27], ["B", "4e", 0.0868, 0.5014, 0.9455], ["B", "4e", 0.3211, 0.5005, 0.972], ["B", "4e", 0.4978, 0.5404, 0.83], ["B", "4e", 0.4988, 0.1697, 0.4589], ["B", "4e", 0.4998, 0.5949, 0.5948]], "relaxed_in": "r²SCAN", "starting_structure": "a guess, made by putting other elements into another crystal's structure, and relaxing or resizing it with learned potentials"}, "ground_state": {"method": "r²SCAN", "program": "our DFT code", "energy_above_hull_meV_per_atom": 14, "magnetic_order": "ferromagnetic", "kind_of_order_is_decided_in_this_method": false}, "notes_on_the_results": {"notes": ["A run for this analysis departs from the ground state's: a moment differs by 0.23 μB. So one of the two isn't converged, or they are in different states. For that reason its figures, which follow, don't count as the crystal's values.", "Bader charges, in e, as each element's mean: La +1.38 and B −0.55.", "Where an element's atoms differ, their charges by site are: B1 −0.88, B2 −0.43, B3 −0.46, B4 −0.46 and B5 −0.52.", "The atoms' regions have mean volumes, in Å³, of: La 23.2 and B 10.8.", "The remaining notes are on the crystal's structure and ground state.", "The magnetic order is undecided, since a rougher run with opposed spins, which are slight within the atomic spheres, ended near or below parallel spins and wasn't followed up. DFT often gives a metal weak moments that the real one lacks, so this one's may not be real."]}, "run_times": {"this_property": ["Our DFT code, r²SCAN single point with Bader charges (28 atoms, 224 k-points, spin-polarised): 99 s on 16 vCPUs (AMD EPYC)."]}}